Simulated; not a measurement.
{"series": "Selective deposition: Mo(cht)(CO)₃ [tricarbonyl(cycloheptatriene)molybdenum] on a layer of each inhibitor on amorphous Si₃N₄ with 4.3 NH₂ and 4.3 NH per nm²", "what_changes": "the inhibitor", "about": "These values are gathered from the members' own records, and the series may have further members that aren't given here. A pair of members is compared in the methods that have both. The methods disagree on it if two put it in opposite orders, each by more than any stated margin, and it's otherwise too close to tell if one is within that margin. Signs are counted likewise. A percentage is null where the mean size is within the margin. Agreement between methods doesn't show that they're right.", "quantities": [{"quantity": "the whole precursor's adsorption energy on the full layer, in eV", "methods_and_checks": ["Plane-wave PAW DFT on slabs in the DFT code. Learned potentials proposed the structures, r²SCAN+rVV10 converged them, and any other method is a single point on those. Energies have no zero-point terms. Each member has the fastest of its searched reactions, by transition-state theory at 250 °C and 10 Pa, so the sort can change along the series. A product can fall back until its by-product leaves, or until a further step uses it up, which is assumed to take a second. An H atom that splits off an arriving molecule on a metal is assumed not to return. The layer is one packing in a small periodic cell, on an ideal slab, and a missing molecule repeats in every cell. A real layer has a range of gaps, and boundaries and dirt, and can spread aside to make room. A co-reactant can also change it, as by hydrolysing a silane's remaining ligands. So these numbers don't say whether a real film grows. No barrier in a layer has been checked against a measurement. Forty cases on layers were searched again, from another seed and with twice the effort. In r²SCAN+rVV10, 76 bound states moved by 0.06 eV on average (5% of the binding), and three were lower by 0.2 to 0.9 eV. 126 reactions' tops moved by 0.15 eV (13% of their mean distance from the gas's level): 12 were lower by 0.2 to 1.3 eV, and 14 higher by 0.2 to 1.0. So the fastest rate at 250 °C moved over a hundredfold on 17 of 75 faces. Both searches share their potentials and their rules for sites, and can miss the same path. These are calculated steps on ideal slabs, and no forecast of whether or where a film grows, even where the methods agree. A rule that we built on such steps called 22 of 50 published cases of selective deposition rightly (44%), where always saying “no selectivity” gets 25."], "members": [{"member": "AcOH [acetic acid]", "r²SCAN+rVV10": -0.88, "rev-vdW-DF2": -0.76, "optB88-vdW": -1.07, "HSE06-D3(BJ)": -0.88, "ωB97M-V": -0.96}, {"member": "Hacac [acetylacetone (enol)]", "r²SCAN+rVV10": -0.65, "rev-vdW-DF2": -0.58, "optB88-vdW": -0.81, "HSE06-D3(BJ)": -0.65, "ωB97M-V": -0.68}, {"member": "butanal", "r²SCAN+rVV10": -0.92, "rev-vdW-DF2": -0.82, "optB88-vdW": -1.09, "HSE06-D3(BJ)": -1.01, "ωB97M-V": -0.98}], "agreement": {"margin": 0.1, "all methods": {"on_each_member's_sign": {"agree": 3, "disagree": 0}, "on_each_pair's_order": {"agree": 2, "disagree": 0, "too_close_to_tell": 1}}, "rev-vdW-DF2 against r²SCAN+rVV10": {"on_each_member's_sign": {"agree": 3, "disagree": 0}, "on_each_pair's_order": {"agree": 2, "disagree": 0, "too_close_to_tell": 1}, "mean_difference": 0.0967, "mean_absolute_difference_as_percent_of_the_mean_size": 11.8, "mean_absolute_difference_in_changes_between_members_as_percent_of_their_mean_size": 18.5}, "optB88-vdW against r²SCAN+rVV10": {"on_each_member's_sign": {"agree": 3, "disagree": 0}, "on_each_pair's_order": {"agree": 2, "disagree": 0, "too_close_to_tell": 1}, "mean_difference": -0.173, "mean_absolute_difference_as_percent_of_the_mean_size": 21.2, "mean_absolute_difference_in_changes_between_members_as_percent_of_their_mean_size": 11.1}, "HSE06-D3(BJ) against r²SCAN+rVV10": {"on_each_member's_sign": {"agree": 3, "disagree": 0}, "on_each_pair's_order": {"agree": 2, "disagree": 0, "too_close_to_tell": 1}, "mean_difference": -0.03, "mean_absolute_difference_as_percent_of_the_mean_size": 3.7, "mean_absolute_difference_in_changes_between_members_as_percent_of_their_mean_size": 33.3}, "ωB97M-V against r²SCAN+rVV10": {"on_each_member's_sign": {"agree": 3, "disagree": 0}, "on_each_pair's_order": {"agree": 2, "disagree": 0, "too_close_to_tell": 1}, "mean_difference": -0.0567, "mean_absolute_difference_as_percent_of_the_mean_size": 6.9, "mean_absolute_difference_in_changes_between_members_as_percent_of_their_mean_size": 18.5}}}, {"quantity": "the energy of the fastest reaction's top on the full layer, from the reactants, in eV", "methods_and_checks": ["Plane-wave PAW DFT on slabs in the DFT code. Learned potentials proposed the structures, r²SCAN+rVV10 converged them, and any other method is a single point on those. Energies have no zero-point terms. Each member has the fastest of its searched reactions, by transition-state theory at 250 °C and 10 Pa, so the sort can change along the series. A product can fall back until its by-product leaves, or until a further step uses it up, which is assumed to take a second. An H atom that splits off an arriving molecule on a metal is assumed not to return. The layer is one packing in a small periodic cell, on an ideal slab, and a missing molecule repeats in every cell. A real layer has a range of gaps, and boundaries and dirt, and can spread aside to make room. A co-reactant can also change it, as by hydrolysing a silane's remaining ligands. So these numbers don't say whether a real film grows. No barrier in a layer has been checked against a measurement. Forty cases on layers were searched again, from another seed and with twice the effort. In r²SCAN+rVV10, 76 bound states moved by 0.06 eV on average (5% of the binding), and three were lower by 0.2 to 0.9 eV. 126 reactions' tops moved by 0.15 eV (13% of their mean distance from the gas's level): 12 were lower by 0.2 to 1.3 eV, and 14 higher by 0.2 to 1.0. So the fastest rate at 250 °C moved over a hundredfold on 17 of 75 faces. Both searches share their potentials and their rules for sites, and can miss the same path. These are calculated steps on ideal slabs, and no forecast of whether or where a film grows, even where the methods agree. A rule that we built on such steps called 22 of 50 published cases of selective deposition rightly (44%), where always saying “no selectivity” gets 25."], "members": [{"member": "AcOH [acetic acid]", "note": "[C₂H₃O₂]* + Mo(cht)(CO)₃ → [C₂H₃O₂]Mo(cht)(CO)₂* + CO, where the inhibitor's group is in square brackets.", "r²SCAN+rVV10": 0.97, "rev-vdW-DF2": 1.08, "optB88-vdW": 0.76, "HSE06-D3(BJ)": 1.01, "ωB97M-V": 0.84}, {"member": "Hacac [acetylacetone (enol)]", "note": "[C₅H₇O₂]* + Mo(cht)(CO)₃ → [C₅H₇O₂]Mo(cht)(CO)₂* + CO, where the inhibitor's group is in square brackets.", "r²SCAN+rVV10": 0.74, "rev-vdW-DF2": 0.8, "optB88-vdW": 0.58, "HSE06-D3(BJ)": 0.83, "ωB97M-V": 0.86}, {"member": "butanal", "note": "Mo(cht)(CO)₃ → Mo(cht)(CO)₂* + CO.", "rev-vdW-DF2": 0.61, "optB88-vdW": 0.29, "HSE06-D3(BJ)": 0.46, "ωB97M-V": 0.45}]}, {"quantity": "the whole precursor's adsorption energy on the layer with one molecule missing, in eV", "methods_and_checks": ["Plane-wave PAW DFT on slabs in the DFT code. Learned potentials proposed the structures, r²SCAN+rVV10 converged them, and any other method is a single point on those. Energies have no zero-point terms. Each member has the fastest of its searched reactions, by transition-state theory at 250 °C and 10 Pa, so the sort can change along the series. A product can fall back until its by-product leaves, or until a further step uses it up, which is assumed to take a second. An H atom that splits off an arriving molecule on a metal is assumed not to return. The layer is one packing in a small periodic cell, on an ideal slab, and a missing molecule repeats in every cell. A real layer has a range of gaps, and boundaries and dirt, and can spread aside to make room. A co-reactant can also change it, as by hydrolysing a silane's remaining ligands. So these numbers don't say whether a real film grows. No barrier in a layer has been checked against a measurement. Forty cases on layers were searched again, from another seed and with twice the effort. In r²SCAN+rVV10, 76 bound states moved by 0.06 eV on average (5% of the binding), and three were lower by 0.2 to 0.9 eV. 126 reactions' tops moved by 0.15 eV (13% of their mean distance from the gas's level): 12 were lower by 0.2 to 1.3 eV, and 14 higher by 0.2 to 1.0. So the fastest rate at 250 °C moved over a hundredfold on 17 of 75 faces. Both searches share their potentials and their rules for sites, and can miss the same path. These are calculated steps on ideal slabs, and no forecast of whether or where a film grows, even where the methods agree. A rule that we built on such steps called 22 of 50 published cases of selective deposition rightly (44%), where always saying “no selectivity” gets 25."], "members": [{"member": "AcOH [acetic acid]", "r²SCAN+rVV10": -0.86, "rev-vdW-DF2": -0.74, "optB88-vdW": -1.06, "HSE06-D3(BJ)": -0.89, "ωB97M-V": -0.96}, {"member": "Hacac [acetylacetone (enol)]", "r²SCAN+rVV10": -0.8, "rev-vdW-DF2": -0.69, "optB88-vdW": -1.06, "HSE06-D3(BJ)": -0.71, "ωB97M-V": -0.86}], "agreement": {"margin": 0.1, "all methods": {"on_each_member's_sign": {"agree": 2, "disagree": 0}, "on_each_pair's_order": {"agree": 0, "disagree": 0, "too_close_to_tell": 1}}, "rev-vdW-DF2 against r²SCAN+rVV10": {"on_each_member's_sign": {"agree": 2, "disagree": 0}, "on_each_pair's_order": {"agree": 0, "disagree": 0, "too_close_to_tell": 1}, "mean_difference": 0.115, "mean_absolute_difference_as_percent_of_the_mean_size": 13.9, "mean_absolute_difference_in_changes_between_members_as_percent_of_their_mean_size": null}, "optB88-vdW against r²SCAN+rVV10": {"on_each_member's_sign": {"agree": 2, "disagree": 0}, "on_each_pair's_order": {"agree": 0, "disagree": 0, "too_close_to_tell": 1}, "mean_difference": -0.23, "mean_absolute_difference_as_percent_of_the_mean_size": 27.7, "mean_absolute_difference_in_changes_between_members_as_percent_of_their_mean_size": null}, "HSE06-D3(BJ) against r²SCAN+rVV10": {"on_each_member's_sign": {"agree": 2, "disagree": 0}, "on_each_pair's_order": {"agree": 0, "disagree": 0, "too_close_to_tell": 1}, "mean_difference": 0.03, "mean_absolute_difference_as_percent_of_the_mean_size": 7.2, "mean_absolute_difference_in_changes_between_members_as_percent_of_their_mean_size": null}, "ωB97M-V against r²SCAN+rVV10": {"on_each_member's_sign": {"agree": 2, "disagree": 0}, "on_each_pair's_order": {"agree": 0, "disagree": 0, "too_close_to_tell": 1}, "mean_difference": -0.08, "mean_absolute_difference_as_percent_of_the_mean_size": 9.6, "mean_absolute_difference_in_changes_between_members_as_percent_of_their_mean_size": null}}}, {"quantity": "the energy of the fastest reaction's top on the layer with one molecule missing, from the reactants, in eV", "methods_and_checks": ["Plane-wave PAW DFT on slabs in the DFT code. Learned potentials proposed the structures, r²SCAN+rVV10 converged them, and any other method is a single point on those. Energies have no zero-point terms. Each member has the fastest of its searched reactions, by transition-state theory at 250 °C and 10 Pa, so the sort can change along the series. A product can fall back until its by-product leaves, or until a further step uses it up, which is assumed to take a second. An H atom that splits off an arriving molecule on a metal is assumed not to return. The layer is one packing in a small periodic cell, on an ideal slab, and a missing molecule repeats in every cell. A real layer has a range of gaps, and boundaries and dirt, and can spread aside to make room. A co-reactant can also change it, as by hydrolysing a silane's remaining ligands. So these numbers don't say whether a real film grows. No barrier in a layer has been checked against a measurement. Forty cases on layers were searched again, from another seed and with twice the effort. In r²SCAN+rVV10, 76 bound states moved by 0.06 eV on average (5% of the binding), and three were lower by 0.2 to 0.9 eV. 126 reactions' tops moved by 0.15 eV (13% of their mean distance from the gas's level): 12 were lower by 0.2 to 1.3 eV, and 14 higher by 0.2 to 1.0. So the fastest rate at 250 °C moved over a hundredfold on 17 of 75 faces. Both searches share their potentials and their rules for sites, and can miss the same path. These are calculated steps on ideal slabs, and no forecast of whether or where a film grows, even where the methods agree. A rule that we built on such steps called 22 of 50 published cases of selective deposition rightly (44%), where always saying “no selectivity” gets 25."], "members": [{"member": "AcOH [acetic acid]", "note": "[C₂H₃O₂]* + Mo(cht)(CO)₃ → [C₂H₃O₂]Mo(cht)(CO)₂* + CO, where the inhibitor's group is in square brackets.", "r²SCAN+rVV10": 0.72, "rev-vdW-DF2": 0.92, "optB88-vdW": 0.53, "HSE06-D3(BJ)": 0.8, "ωB97M-V": 0.53}, {"member": "Hacac [acetylacetone (enol)]", "note": "[C₅H₇O₂]* + Mo(cht)(CO)₃ → [C₅H₇O₂]Mo(cht)(CO)₂* + CO, where the inhibitor's group is in square brackets.", "r²SCAN+rVV10": 0.73, "rev-vdW-DF2": 0.83, "optB88-vdW": 0.55, "HSE06-D3(BJ)": 0.89, "ωB97M-V": 0.86}], "agreement": {"margin": 0.1, "all methods": {"on_each_member's_sign": {"agree": 2, "disagree": 0}, "on_each_pair's_order": {"agree": 0, "disagree": 0, "too_close_to_tell": 1}}, "rev-vdW-DF2 against r²SCAN+rVV10": {"on_each_member's_sign": {"agree": 2, "disagree": 0}, "on_each_pair's_order": {"agree": 0, "disagree": 0, "too_close_to_tell": 1}, "mean_difference": 0.15, "mean_absolute_difference_as_percent_of_the_mean_size": 20.7, "mean_absolute_difference_in_changes_between_members_as_percent_of_their_mean_size": null}, "optB88-vdW against r²SCAN+rVV10": {"on_each_member's_sign": {"agree": 2, "disagree": 0}, "on_each_pair's_order": {"agree": 0, "disagree": 0, "too_close_to_tell": 1}, "mean_difference": -0.185, "mean_absolute_difference_as_percent_of_the_mean_size": 25.5, "mean_absolute_difference_in_changes_between_members_as_percent_of_their_mean_size": null}, "HSE06-D3(BJ) against r²SCAN+rVV10": {"on_each_member's_sign": {"agree": 2, "disagree": 0}, "on_each_pair's_order": {"agree": 0, "disagree": 0, "too_close_to_tell": 1}, "mean_difference": 0.12, "mean_absolute_difference_as_percent_of_the_mean_size": 16.6, "mean_absolute_difference_in_changes_between_members_as_percent_of_their_mean_size": null}, "ωB97M-V against r²SCAN+rVV10": {"on_each_member's_sign": {"agree": 2, "disagree": 0}, "on_each_pair's_order": {"agree": 0, "disagree": 0, "too_close_to_tell": 1}, "mean_difference": -0.03, "mean_absolute_difference_as_percent_of_the_mean_size": 22.1, "mean_absolute_difference_in_changes_between_members_as_percent_of_their_mean_size": null}}}]}